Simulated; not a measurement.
{"property": "binding of a point defect to a dislocation", "host": "Rh", "host_structure": "fcc", "dislocation": "1/2⟨110⟩ 60° dislocation", "burgers_vector": "1/2⟨110⟩, 2.67 Å long", "line": "⟨110⟩", "glide_plane": "{111}", "defect": "interstitial O", "series": ["Interstitials at the 1/2⟨110⟩ 60° dislocation in Rh, by defect", "Interstitial O at the dislocations of Rh, by dislocation", "Interstitial O at the 1/2⟨110⟩ 60° dislocation in fcc elements, by host"], "definition": "The defect's energy in the perfect crystal less that at its best place found at the core, each over the same cell without it, so that a positive value means attraction. The defect is defined by the atoms added and removed, and may take any shape.", "cell": "A periodic cell of 630 atoms, 8.0 Å long along the line, has two straight dislocations of opposite sign. Each lies 24 Å from the nearest other, and the cell was strained to cancel its mean normal stresses across the line, which leaves shear stresses of up to 1.8 GPa. Like dislocations repeat every 41 Å on a glide plane, which makes a split or spread core narrower than a lone one. One dislocation takes the defect.", "method": "Plane-wave PAW DFT in our DFT code, at 0 K, with no vibrations or spin–orbit coupling. Every run has a cutoff of 330 eV (the middle of its fade, and below the program's default for many elements), with our DFT code's larger frozen core for Rh, and Gaussian smearing of 0.25 eV. PBEsol relaxed the structures, at its own lattice. The values in r²SCAN and RPBE are single points on those, scaled to each one's own volume. Each supercell's energy follows our DFT code's search for lower electronic states, magnetic ones included. The reference is a perfect supercell of 243 atoms with the same length along the line. Forces are under 0.02 eV/Å, with the atoms over 11 Å across the line from the defect held, on a 1×1×2 k-mesh that is shifted by a quarter step. Half-shifted meshes of 2×3×8 and 3×3×8 in the two cells, run from the same moments with no new search, change PBEsol's binding by +0.02 eV, which is added to each method's value. They also decide between places within 0.08 eV.", "search": "At the core the learned potential PET-MAD made 72 relaxations, from unlike hollows and other places and from random leaps. DFT relaxed 4 structures: the lowest of those. The perfect crystal was searched likewise, with 2 in DFT.", "known_errors": "This kind of calculation narrowly missed its check against measurements. r²SCAN gave 9 of 13 bindings within a factor of 1.5 (median error 18%), while H in Al, N in Fe, O in Ta and Ag in Al were 36 to 70% too weak. Differences between like cases had 13 of 16 signs right, but a median error of 53%, where 50% was allowed. That covers only the hosts Al, Fe, Ni, Cu, Ag, Ta and W. In a test with embedded-atom potentials, this cell bound a vacancy 15% more strongly in Al and 26% more strongly in Cu than a cell over twice as wide. In 5 DFT repeats, a line at least half as long again changed the binding by 0.015 eV (3%) on average. In 11 random cases, a search twice as wide and from another seed changed none by over 0.03 eV (3%). On nine bindings in Al, Cu, Mo and W, eight of them in smaller cells, r²SCAN in VASP differed by 0.012 eV (2%) on average, and by at most 0.035 eV (9%). On 27 in Al, Nb and Ta it differed by 0.029 eV (4%) on average, and most for Fe, whose moments differed too: by 0.12 eV (14%) in Ta, and by 0.23 eV in Nb, where our DFT code found no binding. In 58 tests of r²SCAN, PBEsol and RPBE on small cells, these settings gave forces within 0.5% of those at 600 eV with the default cores.", "binding_energy_eV": {"PBEsol": 1.41, "r²SCAN": 1.34, "RPBE": 1.23}, "agreement": "All find attraction. They span 0.18 eV, or 14% of their mean size.", "by_place": {"about": "PBEsol's binding at each unlike place that it relaxed, on the relaxations' mesh, plus the finer meshes' change of the best place's binding. So the other rows can be 0.1 eV off.", "columns": ["x from the core's middle (Å)", "y", "the clean site's volume (% over the crystal's)", "nearest atoms", "binding (eV)"], "rows": [[-3.7, 1.7, 5.1, "4 Rh at 1.94–1.97 Å", 1.41], [-4.3, 0.9, 2.4, "4 Rh at 1.94–1.99 Å", 1.3], [-3.6, 0.9, 3.6, "4 Rh at 1.95–2.05 Å", 0.99], [-4.0, 1.9, 5.6, "5 Rh at 1.94–2.15 Å", 0.93]]}, "structures_in_PBEsol": {"about": "Of the main states. Atoms are given in Å from the guest, with z along the line, and at the core y normal to {111}. The crystal's nearest neighbours are 2.67 Å apart. An interstitial's clean site is the six nearest atoms of the clean cell. A Löwdin charge depends on its basis, and suits only a comparison of the two places.", "clean_core": {"atoms_unlike_the_crystal's_by_common_neighbour_analysis_in_2.67_ang_of_line": {"hcp": 7, "other": 3}}, "at_the_core": {"ang_from_the_core's_middle": 4.1, "side": "away from the extra half-plane (stretched)", "clean_site's_Voronoi_volume_percent_over_the_crystal's": 5.1, "nearest_atoms": "4 Rh at 1.94–1.97 Å", "host_atoms_that_moved_over_0.3_bonds": 0, "Lowdin_charge_e": -0.56, "moment_added_to_the_cell_muB": 0.0, "atoms": ["O 0.00 0.00 0.00", "Rh 0.18 1.93 0.15", "Rh -1.90 -0.44 0.00", "Rh 1.27 -0.44 1.42", "Rh 1.28 -0.48 -1.41", "Rh 0.84 -2.70 -0.09", "Rh 0.16 1.73 -2.55", "Rh -1.59 -0.36 -2.68", "Rh -1.58 -0.35 2.69", "Rh -2.29 1.86 -1.26", "Rh -1.36 -2.61 1.27", "Rh -1.36 -2.61 -1.40", "Rh -2.29 1.86 1.43", "Rh 0.15 1.74 2.81", "Rh 2.68 1.76 -1.17", "Rh 2.70 1.78 1.51", "Rh 3.64 -0.38 0.04", "Rh 0.82 -2.68 2.59", "Rh 0.82 -2.68 -2.77"]}, "in_the_perfect_crystal": {"nearest_atoms": "4 Rh at 1.89 Å", "host_atoms_that_moved_over_0.3_bonds": 0, "Lowdin_charge_e": -0.52, "moment_added_to_the_cell_muB": 0.0, "atoms": ["O 0.00 0.00 0.00", "Rh 0.02 1.89 0.00", "Rh -1.78 -0.65 0.00", "Rh 0.93 -0.66 1.51", "Rh 0.93 -0.66 -1.51", "Rh -2.30 1.63 1.34", "Rh -2.31 1.63 -1.35", "Rh 0.02 1.63 2.68", "Rh -1.53 -0.57 2.68", "Rh -1.53 -0.57 -2.68", "Rh 0.02 1.63 -2.68", "Rh 2.36 1.63 1.34", "Rh -0.75 -2.77 -1.34", "Rh 2.36 1.63 -1.34", "Rh -0.75 -2.77 1.34", "Rh 3.15 -0.57 0.00", "Rh 1.58 -2.78 0.00"]}}, "run_times": ["PBEsol relaxation of the host alone in the dipole's cell, with a search for lower electronic states, in our DFT code (630 atoms): 153 s on one H200.", "a search of a defect's sites and shapes, with the learned potential PET-MAD, 2 runs (243 to 630 atoms): 172 to 545 s each on 16 vCPUs (AMD EPYC, Intel Xeon).", "PBEsol relaxation of the defect in the dipole's cell, with a search for lower electronic states, in our DFT code, 4 runs (631 atoms): 137 to 145 s each on one H200.", "PBEsol single point of the host alone in the dipole's cell, on a finer mesh, in our DFT code (630 atoms): 138 s on one H200.", "PBEsol single point of the defect in the dipole's cell, on a finer mesh, in our DFT code (631 atoms): 140 s on one H200.", "r²SCAN single point of the defect in the dipole's cell, with a search for lower electronic states, in our DFT code (631 atoms): 244 s on one H200.", "r²SCAN single point of the host alone in the dipole's cell, with a search for lower electronic states, in our DFT code (630 atoms): 235 s on one H200.", "RPBE single point of the defect in the dipole's cell, with a search for lower electronic states, in our DFT code (631 atoms): 139 s on one H200.", "RPBE single point of the host alone in the dipole's cell, with a search for lower electronic states, in our DFT code (630 atoms): 135 s on one H200.", "PBEsol relaxation of the host alone in the perfect supercell, with a search for lower electronic states, in our DFT code (243 atoms): 627 s on 16 vCPUs (AMD EPYC).", "PBEsol relaxation of the defect in the perfect supercell, with a search for lower electronic states, in our DFT code, 2 runs (244 atoms): 558 to 560 s each on 16 vCPUs (AMD EPYC).", "PBEsol single point of the host alone in the perfect supercell, on a finer mesh, in our DFT code (243 atoms): 26 s on one H100.", "PBEsol single point of the defect in the perfect supercell, on a finer mesh, in our DFT code (244 atoms): 28 s on one H200.", "r²SCAN single point of the defect in the perfect supercell, with a search for lower electronic states, in our DFT code (244 atoms): 1,185 s on 16 vCPUs (AMD EPYC).", "r²SCAN single point of the host alone in the perfect supercell, with a search for lower electronic states, in our DFT code (243 atoms): 1,103 s on 16 vCPUs (AMD EPYC).", "RPBE single point of the defect in the perfect supercell, with a search for lower electronic states, in our DFT code (244 atoms): 522 s on 16 vCPUs (AMD EPYC).", "RPBE single point of the host alone in the perfect supercell, with a search for lower electronic states, in our DFT code (243 atoms): 514 s on 16 vCPUs (AMD EPYC)."]}